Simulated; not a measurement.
{"film": "amorphous Ga–Zn oxide (Ga:Zn = 1:2)", "defect": "one H in an oxygen vacancy", "series": "Single H atoms in oxygen vacancies in amorphous Ga–Zn oxide (Ga:Zn = 1:2), from site to site", "method": "Plane-wave PAW DFT in our DFT code, at the one k-point (¼, ¼, ¼) and at the film's own fixed lattice. r²SCAN found the structures, with the middle of a smooth cutoff at 330 eV in the searches and then at 540 eV. HSE06, DD-PBE0 and HISS are single points at those structures, at 510 eV. DD-PBE0 has 1/ε∞ = 0.302 of exact exchange, by the film's calculated ε∞, and HISS is a double range-separated hybrid. An even number of electrons was relaxed without spin, and then tested for a lower magnetic state in r²SCAN, but in the hybrids only at saddles with a narrow gap. \"HSE06, relaxed\" is no single point, but has each structure converged again in HSE06. At each charge DFT relaxed starting structures about the site, and for a full shell that stayed there a learned potential proposed more. The lowest form at the site was taken, which needn't be the lowest in the cell. Where hops were searched, it then settled, step by step, into any lower minimum that it reaches with its electrons kept, either over less than 0.2 eV or, if that minimum is no hop away, by a way no higher than its lowest hop. Values are for the settled form unless they say otherwise. Only forms with the H on metal were searched, and a hydroxyl beside trapped electrons may lie lower. Further electrons count as the defect's if a metal within 4.2 Å of the H has a good share of them, so their trap may be a new bond beside it. Some starts at −1 moved metals or an O by 1 to 3 Å to make room for one, and how fast such a form arises is unknown. The learned potential followed up only the first round of those starts, and only where that gave a new or lower form. A hop moves an O or H by over 1.5 Å to another site, or changes what an H is bonded to. It keeps any trapped electrons at every minimum and saddle on its way, and in r²SCAN has a barrier back of at least 0.15 eV. Its barrier is r²SCAN's highest saddle over the start, with no zero-point energy or correction for images. Where it has several, those within 0.1 eV of that one were tested too, and some lower ones, as where its prefactor is large. Its rate adds the waiting time over any of them that lengthens the wait by a quarter or more in some method. An untested one may still be the slowest. A rate is along that one way, and counts no time in any minimum but the start. A hop's end may fall further. A single hop may be undone, so these aren't the activation energies of diffusion. Climbing-image nudged elastic bands (NEBs) ran towards the likeliest neighbouring minima. A saddle was sought at each hump, and any that converged was relaxed down both sides, until saddles, or NEBs with no hump, joined the two ends, or a few rounds had run. The lowest hops found are given, with each sort of end in turn. Rates are from harmonic transition-state theory with quantum modes and no thermal expansion, times Skodje and Truhlar's tunnelling factor for a parabolic barrier. A prefactor is one saddle's rate divided by exp(−barrier/kT), so it includes the zero-point energy, which the barrier leaves out. Every method's rate has r²SCAN's prefactor, in which any other mode within 15 cm⁻¹ of zero counts as 15. The modes are the whole cell's, at the lower cutoff. Structures and charges are r²SCAN's. In, Ga and Zn count as bonded to O within 2.65, 2.35 and 2.5 Å, and to H within 2.45, 2.2 and 2.25. A bond to O is broken or made if it passes that by 0.15 Å on both sides. Coordinates are in Å from the O, the vacant site, the H or the middle of two H.", "film's_making": "The film is modelled by 7 cubic, periodic and stoichiometric cells of 156 atoms, with no surface and no hydrogen of their own. A learned potential cooled each from a melt, at 30 K/ps from 1,900 to 700 K, at no pressure. Most compositions were cooled more slowly, but those like this one then tend to crystallise. 1 more of this film's cells was dropped for beginning to crystallise. r²SCAN relaxed the cells to zero pressure, though a cube keeps a shear stress of about 1 GPa, and aged them: it put a vacancy (neutral, and +2) or a proton at each O, or a hydride beside each metal atom, relaxed, undid that and relaxed again, and kept any form that was over 0.04 eV lower with no O–O or metal–metal bond. A wider search can still find lower ones. A sputtered or ALD film isn't made so, and its structure may differ.", "known_errors": "At 34 sites r²SCAN's search was repeated with twice the effort and another seed. Of their 50 lowest barriers, 37 stayed within 0.05 eV. The rest moved by a median of 24%, and three several-fold, mostly as the defect began in another form. At the full cutoff and with opposite finite differences, 12 hops' r²SCAN prefactors moved by 0.08 of a decade (root mean square; 20%), but the harmonic approximation itself wasn't tested. Converged again in cells eight times as large, in r²SCAN at the lower cutoff, 61 barriers moved by 0.10 eV (root mean square; 12% of their mean), and most where the defect rearranges the film widely. Nine more had saddles whose filled level lay over r²SCAN's conduction edge or within 0.3 eV of it, and at least four of those ionised. Even with their electrons kept at the defect, the nine fell by 25% on average (17% in HSE06 at those structures), and two by over 75%. At the same structures, 31 r²SCAN barriers differed in VASP by 0.05 eV (root mean square; 6%). Against the RPA at the same structures, 36 barriers of defects with H were on average 12% lower in r²SCAN, and 7 to 8% in HSE06 and DD-PBE0, while HISS's scattered by 12%. For 24 of bare vacancies, the root mean square difference was 5% in HSE06 and DD-PBE0, 10% in r²SCAN and 14% in HISS.", "lab_check": "We found no measured barrier or rate that is known to be this defect's, so these values are unchecked. Models of films' anneals and transistors' drift that were built on like calculations have missed their tests against measurements.", "cell": {"atoms": "Ga24 Zn48 O84", "side_Å": 12.56, "film's_density_g/cm³": 5.14}, "site": "cell 1, site 154 (Ga2Zn), an O that was chosen at random, apart from its cell's others", "charges": [{"charge": "+1", "start": {"vacant_O_site_in_the_perfect_film": {"its_metals_(and_how_many_O_each_has)": "Ga at 1.86 Å (4 O), Ga at 1.87 Å (4 O), Zn at 2.00 Å (4 O)", "Bader_charge_e": -1.31, "electron's_potential_energy_over_the_mean_at_O_eV": -0.53}, "hydrogen_is": "H on metal", "hydrogen": [{"nearest_O_Å": 2.651, "its_metals": "Ga at 1.55 Å (3 O)", "Bader_charge_e": -0.37}]}, "search": "60 relaxations at neighbouring places, 45 NEBs and 45 saddles", "hops": [{"hop": "H moves among the metals", "saddles_on_the_way": 2, "H_moves_Å": [2.22], "film's_change": {"furthest_move": "Zn by 2.43 Å", "move_over_0.5_Å": "6 Zn and 2 O", "bonds_broken": "7 Zn–O", "bonds_made": "6 Zn–O"}, "saddle": {"its_unstable_mode_moves_most": "H", "hydrogen": [{"nearest_O_Å": 2.716, "its_metals": "Zn at 1.61 Å (3 O)", "Bader_charge_e": -0.41}], "atoms_within_3.5_Å_of_the_moving_H_xyz": "H 0.00 0.00 0.00; Zn 0.64 -1.45 -0.30; Ga 1.97 0.11 1.77; O 1.38 -1.75 1.55; O -2.85 -0.09 0.68; O 2.28 -1.28 -1.41; O -1.24 -2.51 -1.09; O 1.99 2.02 1.24; Zn 1.78 0.24 -2.53; Ga -2.14 0.67 2.16; O -1.36 2.28 1.70; Ga -2.55 -1.88 0.08; Zn -0.44 -2.10 2.43; Zn -0.61 -1.74 -2.79; O 1.89 2.09 -1.90; O -1.59 2.27 -1.96; Zn -1.88 2.88 -0.14; O -1.23 -0.49 3.24", "imaginary_wavenumber_cm⁻¹": 134}, "end": {"hydrogen_is": "H on metal", "hydrogen": [{"nearest_O_Å": 2.515, "its_metals": "Zn at 1.58 Å (2 O), Zn at 1.95 Å (4 O)", "Bader_charge_e": -0.36}]}, "end_over_the_start_eV": {"r²SCAN": 0.45, "HSE06": 0.44, "DD-PBE0": 0.45, "HISS": 0.48, "HSE06, relaxed": 0.44}, "barrier_eV": {"r²SCAN": 0.65, "HSE06": 0.68, "DD-PBE0": 0.73, "HISS": 0.84, "HSE06, relaxed": 0.68}, "barrier's_range_across_methods": {"eV": 0.19, "percent_of_their_mean": 27}, "repeats": [{"method": "Exact exchange with RPA correlation in our DFT code, on r²SCAN's orbitals, with a screening cutoff of 200 eV and at the same k-point and structures. The program warns of so coarse a mesh, but in one InGaZnO₄ cell a 2×2×2 one moved a level and two barriers by under 0.01 eV (about 1% of a barrier).", "barrier_eV": 0.66}], "zero-point_change_eV": -0.11, "rates": {"100 °C": {"prefactor_THz": 290.0, "log10_of_the_rate_per_second": {"r²SCAN": 5.7, "HSE06": 5.3, "DD-PBE0": 4.6, "HISS": 3.2, "HSE06, relaxed": 5.2}, "range_in_decades": 2.6, "H's_rate_over_D's": 1.5}, "250 °C": {"prefactor_THz": 170.0, "log10_of_the_rate_per_second": {"r²SCAN": 8.0, "HSE06": 7.7, "DD-PBE0": 7.2, "HISS": 6.2, "HSE06, relaxed": 7.7}, "range_in_decades": 1.8, "H's_rate_over_D's": 1.3}, "400 °C": {"prefactor_THz": 130.0, "log10_of_the_rate_per_second": {"r²SCAN": 9.3, "HSE06": 9.1, "DD-PBE0": 8.7, "HISS": 7.9, "HSE06, relaxed": 9.0}, "range_in_decades": 1.4, "H's_rate_over_D's": 1.2}}}, {"hop": "from H on metal to a hydroxyl", "saddles_on_the_way": 1, "H_moves_Å": [4.04], "film's_change": {"furthest_move": "O by 1.73 Å", "move_over_0.5_Å": "1 O and 2 Zn", "bonds_broken": "1 Ga–O and 3 Zn–O"}, "saddle": {"its_unstable_mode_moves_most": "H", "hydrogen": [{"nearest_O_Å": 1.394, "next_O_Å": 2.48, "between_those_O_Å": 2.87, "nearest_O's_metals": "Zn at 1.89 Å (4 O), Zn at 1.93 Å (4 O), Zn at 2.04 Å (4 O)", "its_metals": "Ga at 1.67 Å (3 O), Zn at 2.16 Å (4 O)", "Bader_charge_e": 0.04}], "atoms_within_3.5_Å_of_the_moving_H_xyz": "H 0.00 0.00 0.00; O 0.71 1.19 -0.16; Ga 0.18 -1.56 0.57; Zn -1.09 1.76 0.61; Zn 1.80 0.25 -1.44; O 2.10 -1.31 -0.05; Zn 1.62 1.83 1.37; O 0.39 0.40 -2.91; O -2.82 0.69 0.75; O 0.41 -1.78 2.45; O -1.85 2.52 -1.05; Zn -1.14 1.54 -2.68; O -0.16 2.64 2.05", "imaginary_wavenumber_cm⁻¹": 1082}, "end": {"hydrogen_is": "a hydroxyl", "hydrogen": [{"nearest_O_Å": 0.967, "next_O_Å": 2.36, "between_those_O_Å": 3.25, "nearest_O's_metals": "Zn at 1.92 Å (4 O), Zn at 1.95 Å (4 O)", "Bader_charge_e": 0.57}], "trapped_electrons": {"of_the_highest_filled_level": "Ga with 3 O has 27% (and gains 0.86 e), Zn with 3 O has 16% (and gains 0.30 e)", "closest_of_those_metals": "Ga–Zn at 2.58 Å, against 3.21 in the perfect film"}}, "end_over_the_start_eV": {"r²SCAN": 0.16, "HSE06": 0.11, "DD-PBE0": 0.14, "HISS": 0.22, "HSE06, relaxed": 0.11}, "barrier_eV": {"r²SCAN": 1.32, "HSE06": 1.41, "DD-PBE0": 1.47, "HISS": 1.62, "HSE06, relaxed": 1.42}, "barrier's_range_across_methods": {"eV": 0.29, "percent_of_their_mean": 20}, "zero-point_change_eV": -0.07, "rates": {"100 °C": {"prefactor_THz": 51.0, "log10_of_the_rate_per_second": {"r²SCAN": -4.2, "HSE06": -5.3, "DD-PBE0": -6.2, "HISS": -8.1, "HSE06, relaxed": -5.4}, "range_in_decades": 4.0, "H's_rate_over_D's": 2.9}, "250 °C": {"prefactor_THz": 22.0, "log10_of_the_rate_per_second": {"r²SCAN": 0.6, "HSE06": -0.2, "DD-PBE0": -0.9, "HISS": -2.2, "HSE06, relaxed": -0.3}, "range_in_decades": 2.8, "H's_rate_over_D's": 2.0}, "400 °C": {"prefactor_THz": 16.0, "log10_of_the_rate_per_second": {"r²SCAN": 3.3, "HSE06": 2.6, "DD-PBE0": 2.2, "HISS": 1.1, "HSE06, relaxed": 2.6}, "range_in_decades": 2.2, "H's_rate_over_D's": 1.7}}}, {"hop": "H moves among the metals", "saddles_on_the_way": 2, "H_moves_Å": [3.39], "film's_change": {"furthest_move": "Zn by 0.98 Å", "move_over_0.5_Å": "4 Zn, 2 O and 1 Ga", "bonds_broken": "5 Zn–O", "bonds_made": "4 Zn–O"}, "saddle": {"its_unstable_mode_moves_most": "H", "hydrogen": [{"nearest_O_Å": 2.44, "its_metals": "Zn at 1.74 Å (4 O)", "Bader_charge_e": -0.49}], "atoms_within_3.5_Å_of_the_moving_H_xyz": "H 0.00 0.00 0.00; Zn 0.11 -1.18 1.28; Ga -1.46 1.33 1.23; Ga -1.95 -1.14 -0.81; O 2.19 -0.90 0.57; O -2.38 0.64 -0.17; O -0.64 0.27 2.47; O -1.62 -2.16 0.69; Ga 2.61 0.97 0.74; O -0.98 -1.86 -2.17; O -0.82 3.00 0.75", "imaginary_wavenumber_cm⁻¹": 175}, "end": {"hydrogen_is": "H on metal", "hydrogen": [{"nearest_O_Å": 2.516, "its_metals": "Zn at 1.60 Å (3 O), Zn at 1.86 Å (4 O)", "Bader_charge_e": -0.38}]}, "end_over_the_start_eV": {"r²SCAN": 0.63, "HSE06": 0.6, "DD-PBE0": 0.61, "HISS": 0.65, "HSE06, relaxed": 0.6}, "barrier_eV": {"r²SCAN": 1.47, "HSE06": 1.47, "DD-PBE0": 1.47, "HISS": 1.53, "HSE06, relaxed": 1.47}, "barrier's_range_across_methods": {"eV": 0.06, "percent_of_their_mean": 4}, "zero-point_change_eV": -0.04, "other_saddles_that_slow_it": [{"over_r²SCAN's_highest_eV": {"r²SCAN": -0.07, "HSE06": -0.06, "DD-PBE0": -0.05, "HISS": -0.03}, "imaginary_wavenumber_cm⁻¹": 58, "zero-point_change_eV": -0.02, "prefactor_THz": {"100 °C": 5.0, "250 °C": 4.3, "400 °C": 4.0}}], "rates": {"100 °C": {"prefactor_THz": 11.0, "log10_of_the_rate_per_second": {"r²SCAN": -6.9, "HSE06": -7.0, "DD-PBE0": -7.0, "HISS": -7.9, "HSE06, relaxed": -6.9}, "range_in_decades": 1.0, "H's_rate_over_D's": 1.5}, "250 °C": {"prefactor_THz": 8.5, "log10_of_the_rate_per_second": {"r²SCAN": -1.4, "HSE06": -1.4, "DD-PBE0": -1.5, "HISS": -2.1, "HSE06, relaxed": -1.4}, "range_in_decades": 0.7, "H's_rate_over_D's": 1.3}, "400 °C": {"prefactor_THz": 7.3, "log10_of_the_rate_per_second": {"r²SCAN": 1.7, "HSE06": 1.6, "DD-PBE0": 1.6, "HISS": 1.1, "HSE06, relaxed": 1.6}, "range_in_decades": 0.6, "H's_rate_over_D's": 1.2}}, "notes": ["Its rates, and H's over D's (in r²SCAN), count the other saddle given too, while the barrier and the prefactor beside them are those of r²SCAN's highest alone. A height over it is from single points at both saddles, as the search left them, with spin tested only at a narrow gap. Relaxed HSE06 takes HSE06's."]}]}], "note_on_the_runs": "A run of rough relaxations has up to four, with the time of all and the steps of the longest.", "run_times": ["rough r²SCAN relaxations of a search, in our DFT code, 20 runs (156 atoms): 453 to 1,975 s each on 4 vCPUs (AMD EPYC, Intel Xeon).", "rough r²SCAN bands, with their saddles and descents, in our DFT code, 42 runs (156 atoms): 191 to 3,046 s each on 4 vCPUs (AMD EPYC, Intel Xeon).", "rough r²SCAN bands, with their saddles and descents, in our DFT code, 3 runs (156 atoms): 335 to 1,041 s each on 8 vCPUs (AMD EPYC, Intel Xeon).", "r²SCAN saddle search and single point, in our DFT code, 3 runs (156 atoms): 162 to 347 s each on 8 vCPUs (AMD EPYC, AMD EPYC 9755).", "single points in HSE06, DD-PBE0, HISS, with the search for lower states, in our DFT code, 6 runs (156 atoms): 35 to 36 s each on one H100.", "HSE06 saddle search and single point, in our DFT code, 3 runs (156 atoms): 22 to 27 s each on one H100.", "r²SCAN relaxation and single point, in our DFT code, 3 runs (156 atoms): 250 to 391 s each on 8 vCPUs (AMD EPYC 9755, Intel Xeon).", "HSE06 relaxation and single point, in our DFT code, 3 runs (156 atoms): 21 to 24 s each on one H100.", "the whole cell's rough r²SCAN force constants, by finite differences, in our DFT code, 5 runs (156 atoms): 147 to 169 s each on one H100.", "single point with r²SCAN, then the RPA, in our DFT code, 2 runs (156 atoms): 76 to 80 s each on one H100.", "single points in r²SCAN, HSE06, DD-PBE0, HISS, with the search for lower states, in our DFT code, 2 runs (156 atoms): 46 to 52 s each on one H100."]}